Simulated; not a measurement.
{"material": "amorphous Si₄₅Y₂₉Al₂₁Ti₅ oxynitride with 30% N", "family": "silicate, aluminate and oxynitride glasses", "design": {"Al": 21, "Mg": 0, "Sr": 0, "La": 0, "Y": 29, "Sc": 0, "Ta": 0, "Ti": 5, "nitrogen": 30}, "nominal_atomic_percent": {"Si": 17.84, "Y": 11.5, "Al": 8.33, "Ti": 1.98, "O": 42.24, "N": 18.1}, "method": "One small cell of this glass, which a learned potential quenched from the melt. r²SCAN in the DFT code relaxed the atoms without spin, in a cell whose volume the potential had set, and HSE06 was run on the result. A gap lies between a cell's highest filled and lowest empty levels at Γ, so tail and defect states count. The formation energy is from the elements' crystals and O₂ and N₂ molecules, with no correction. The quench is many orders of magnitude faster than any real melt's, and the glass has no hydrogen or pores, so a deposited film may be denser or lighter. This composition may crystallise, unmix or lose nitrogen when it is really melted.", "check_against_measurements": "None of these values has been checked against measurements.", "atoms_in_the_cell": {"Al": 7, "N": 14, "O": 33, "Si": 14, "Ti": 1, "Y": 9}, "shows_crystalline_order": false, "formation_energy_ev_per_atom": -2.63, "r2scan_gap_ev": 3.148, "hse06_gap_ev": 4.269, "relaxation": {"converged": true, "steps": 11, "energy_change_ev": -0.141, "largest_force_left_ev_per_angstrom": 0.019}, "structure_from_the_learned_potential": {"cubic_cell_side_angstrom": 9.97, "positions_angstrom": {"Al": [[9.445, 9.223, 8.773], [1.208, 1.593, 8.101], [0.218, 6.56, 0.499], [8.985, 5.385, 7.898], [6.013, 4.539, 6.419], [0.003, 3.464, 0.045], [6.93, 0.222, 8.82]], "N": [[1.388, 0.799, 4.95], [4.091, 0.93, 6.257], [7.945, 4.182, 6.842], [0.853, 7.293, 3.638], [5.443, 9.869, 9.726], [9.61, 2.511, 8.501], [1.709, 3.27, 0.904], [9.565, 9.835, 2.645], [7.134, 1.504, 2.021], [6.747, 1.817, 7.832], [4.692, 3.487, 7.598], [1.754, 5.972, 1.348], [0.697, 9.874, 7.481], [3.432, 7.916, 5.611]], "O": [[2.634, 4.764, 8.879], [5.975, 8.995, 5.723], [2.171, 2.785, 6.889], [6.657, 4.171, 2.525], [9.031, 3.232, 1.472], [5.198, 5.509, 5.032], [4.187, 2.061, 1.353], [4.161, 9.796, 3.892], [2.006, 0.874, 1.93], [3.87, 8.529, 1.428], [0.409, 7.852, 9.304], [8.904, 6.875, 1.649], [2.498, 1.346, 9.258], [9.794, 5.133, 9.45], [7.956, 9.188, 7.827], [7.902, 6.7, 8.421], [8.654, 3.075, 3.903], [9.2, 8.978, 5.262], [7.13, 8.821, 2.197], [5.681, 7.191, 9.956], [6.671, 4.909, 9.82], [7.878, 6.743, 4.159], [2.941, 5.391, 6.421], [9.931, 6.197, 6.656], [8.969, 1.572, 6.121], [2.992, 2.746, 4.3], [8.424, 0.069, 0.086], [4.139, 4.589, 1.161], [0.926, 4.574, 3.633], [3.469, 7.971, 8.745], [5.792, 2.967, 5.398], [3.179, 5.847, 3.74], [5.75, 6.05, 7.412]], "Si": [[0.034, 0.295, 5.917], [2.704, 1.724, 5.526], [2.631, 1.834, 0.806], [2.62, 4.716, 0.597], [7.8, 2.974, 2.519], [1.638, 5.918, 3.045], [4.501, 8.463, 9.857], [3.131, 4.116, 7.469], [6.418, 6.192, 8.873], [5.345, 2.082, 6.737], [8.153, 0.127, 1.75], [4.441, 9.326, 5.453], [3.757, 6.3, 5.255], [8.333, 2.521, 7.328]], "Ti": [[9.19, 8.132, 3.37]], "Y": [[9.162, 5.056, 4.86], [1.854, 7.64, 7.465], [5.559, 3.07, 9.851], [5.274, 0.201, 2.061], [6.876, 6.468, 1.952], [7.547, 7.78, 6.269], [4.586, 3.9, 3.393], [2.215, 9.061, 3.129], [0.736, 2.339, 3.145]]}}, "structure_relaxed_by_dft": {"cubic_cell_side_angstrom": 9.97, "positions_angstrom": {"Al": [[9.426, 9.206, 8.757], [1.21, 1.57, 8.111], [0.217, 6.567, 0.49], [8.976, 5.418, 7.903], [6.021, 4.516, 6.459], [0.013, 3.478, 0.048], [6.921, 0.206, 8.828]], "N": [[1.351, 0.831, 4.957], [4.069, 0.914, 6.264], [7.947, 4.197, 6.864], [0.846, 7.283, 3.645], [5.426, 9.87, 9.738], [9.621, 2.502, 8.518], [1.735, 3.312, 0.911], [9.619, 9.754, 2.602], [7.187, 1.491, 2.006], [6.744, 1.815, 7.856], [4.68, 3.463, 7.641], [1.778, 6.023, 1.334], [0.691, 9.862, 7.471], [3.439, 7.895, 5.638]], "O": [[2.619, 4.799, 8.86], [5.951, 9.025, 5.653], [2.16, 2.775, 6.895], [6.649, 4.131, 2.517], [9.059, 3.26, 1.485], [5.19, 5.465, 5.051], [4.207, 2.077, 1.357], [4.09, 9.791, 3.88], [1.988, 0.917, 1.903], [3.855, 8.532, 1.43], [0.406, 7.853, 9.298], [8.915, 6.824, 1.659], [2.515, 1.364, 9.256], [9.787, 5.142, 9.45], [7.947, 9.211, 7.798], [7.875, 6.726, 8.397], [8.67, 3.089, 3.911], [9.164, 8.988, 5.255], [7.177, 8.789, 2.235], [5.673, 7.199, 9.953], [6.705, 4.926, 9.826], [7.883, 6.705, 4.187], [2.926, 5.351, 6.392], [9.946, 6.22, 6.679], [8.938, 1.564, 6.136], [3.007, 2.734, 4.311], [8.419, 0.04, 0.083], [4.162, 4.622, 1.131], [0.955, 4.572, 3.614], [3.435, 8.002, 8.761], [5.795, 2.943, 5.435], [3.197, 5.847, 3.728], [5.713, 6.033, 7.434]], "Si": [[0.003, 0.296, 5.919], [2.686, 1.719, 5.537], [2.653, 1.869, 0.8], [2.637, 4.754, 0.583], [7.829, 2.966, 2.528], [1.648, 5.929, 3.034], [4.483, 8.474, 9.865], [3.12, 4.107, 7.47], [6.411, 6.205, 8.874], [5.33, 2.061, 6.764], [8.19, 0.092, 1.746], [4.406, 9.326, 5.427], [3.758, 6.286, 5.267], [8.33, 2.528, 7.336]], "Ti": [[9.181, 8.114, 3.397]], "Y": [[9.206, 5.079, 4.879], [1.847, 7.67, 7.448], [5.603, 3.063, 9.864], [5.299, 0.178, 2.079], [6.908, 6.436, 1.925], [7.504, 7.8, 6.244], [4.58, 3.888, 3.397], [2.178, 9.071, 3.025], [0.763, 2.377, 3.129]]}}, "run_times": ["a learned potential's quench at 7 K/ps in LAMMPS, 4 melts to a run, 4 runs (401 atoms): 4,812 to 4,849 s each on 4 vCPUs (AMD EPYC).", "a learned potential's quench of 6 small cells in LAMMPS (78 atoms): 243 s on 4 vCPUs (Intel Xeon).", "r²SCAN relaxation, 6 runs (78 to 81 atoms): 16 to 114 s each on 16 vCPUs (AMD EPYC, Intel Xeon).", "r²SCAN single point, 6 runs (78 to 81 atoms): 5 to 28 s each on 16 vCPUs (AMD EPYC, Intel Xeon).", "HSE06 single point, 6 runs (78 to 81 atoms): 13 to 29 s each on 16 vCPUs (AMD EPYC, Intel Xeon)."]}